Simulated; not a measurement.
{"formula": "InTa3Se6", "space_group": "P6_3/mcm", "property": "plasma frequency and Fermi velocity", "method": {"name": "r²SCAN+rVV10", "program": "The DFT code and BoltzTraP2 26.3.1", "known_error": "In our tests on 28 metals, its plasma frequencies missed the measured ones by 13% in the median and were mostly too high, most of all in the magnets Fe and FeSn, at 1.7 and 2.6 times the measured."}, "notes": ["BoltzTraP2 interpolated the bands from 672 irreducible k-points. The sums over the Fermi surface are at 300 K, without spin–orbit coupling. The plasma frequency is Drude's, unscreened. All electrons are taken to have one mean free path λ, which isn't calculated. Correlations that make electrons heavier are left out."], "values": {"plasma_frequency_eV": 2.72, "rms_fermi_velocity_1e5_m_per_s": 3.8, "resistivity_times_mean_free_path_1e-16_ohm_m2": 26.1, "lowest_plasma_frequency_eV": 1.89, "highest_plasma_frequency_eV": 3.06, "resistivity_times_mean_free_path_along_best_axis_1e-16_ohm_m2": 19.1, "resistivity_times_mean_free_path_along_worst_axis_1e-16_ohm_m2": 95.8}, "structure": {"cell": {"a": 5.992, "c": 15.98}, "sites": [["In", "2b", 0, 0, 0], ["Ta", "2a", 0, 0, 0.25], ["Ta", "4c", "1/3", "2/3", 0.25], ["Se", "12k", 0.3345, 0, 0.1464]], "relaxed_in": "r²SCAN+rVV10", "starting_structure": "a guess, made by putting other elements into another crystal's structure, and relaxing or resizing it with learned potentials"}, "ground_state": {"method": "r²SCAN+rVV10", "program": "dft", "energy_above_hull_meV_per_atom": 4, "magnetic_order": "none"}, "notes_on_the_results": {"notes": ["The plasma frequency is 3.06 eV in the ab plane and 1.89 along c, with a root mean square of 2.72. On their own k-mesh, these sums have 0.49 states per eV and atom at the Fermi level.", "The resistivity times λ is 19.1 × 10⁻¹⁶ Ω m² in the ab plane and 95.8 along c, with a harmonic mean of 26.1."]}, "run_times": {"this_property": ["r²SCAN+rVV10 single point with band energies, 9 runs (20 atoms, 147 k-points): from 10 s (bands at 20 k-points) to 2.2 min (bands at 320 k-points) on 16 vCPUs, summing to 9.4 min.", "BoltzTraP2, band interpolation and Boltzmann transport, 5 runs (20 atoms, 7 bands): from 4 s (20 irreducible k-points) to 14 s (672 irreducible k-points) on 4 vCPUs (AMD EPYC), summing to 34 s.", "Together these used 2.5 vCPU-hours."]}}